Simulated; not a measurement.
{"formula": "Fr5AgBi2", "space_group": "R-3m", "property": "orbital make-up of the electronic states", "method": {"name": "r²SCAN+rVV10, with Löwdin's projections of the states", "program": "our DFT code", "known_error": "In our tests on 61 crystals, our DFT code and VASP agreed within 0.05 eV on a centre and 1 point on a share nine times in ten, but another choice of orbitals often changes a share by 10 to 60% of itself, and typically moves a centre by 0.1 eV, or by 0.3 for an early metal's d and 0.7 for a metal's p."}, "notes": ["Our DFT code projects the states on free atoms' orbitals, made orthogonal by Löwdin's method, and our own script averages over energy, so counts and shares are approximate.", "A shell's centre is the mean energy of the middle 80% of its filled states, over all its element's atoms, and its marks are the means around their 10% and 90% points. Its count includes its share of the bonds, so a formally empty shell has one too.", "Energies are from the valence-band top, and states are counted down to −12 eV, or −17 for Bi 6s and Bi 6p. A shell may have gaps between its marks, so its centre is a mean and needn't be a level. Weight in a distant band can pull a mark far out, and the centre too.", "The shares of the highest filled and the lowest empty state are means over any states that are degenerate with them. Those within 0.3 eV can differ, since a flatter band nearby can outweigh that state.", "These states are calculated without spin–orbit coupling, which would split Bi 6p, and could mix or swap the make-up of the band edges.", "The remaining notes are on the crystal's structure and ground state.", "Nearly all the compounds of Fr from which the hull is built are copies of like elements' compounds, so a missing competing phase is likelier than usual.", "The ground state's two gaps alone don't show whether spin–orbit coupling has inverted the bands.", "With spin–orbit coupling a gap in r²SCAN+rVV10 is usually too narrow, unless the bands are inverted, so it needn't be nearer the real one than the gap without."], "caution": "Some of these results are doubtful; see the notes after them.", "structure": {"cell": {"a": 6.622, "c": 30.946}, "sites": [["Fr", "3a", 0, 0, 0], ["Fr", "6c", 0, 0, 0.1379], ["Fr", "6c", 0, 0, 0.2827], ["Ag", "3b", 0, 0, 0.5], ["Bi", "6c", 0, 0, 0.4111]], "relaxed_in": "r²SCAN+rVV10", "starting_structure": "a guess, made by putting other elements into another crystal's structure, with its cell estimated from like compounds, by learned potentials and a fit to DFT's volumes"}, "values": {"filled_shells": {"Ag 4d": {"electrons_per_atom": 9.9, "centre_eV": -4.11, "lower_mark_eV": -4.3, "upper_mark_eV": -4.0}, "Bi 6s": {"electrons_per_atom": 1.8, "centre_eV": -9.64, "lower_mark_eV": -10.2, "upper_mark_eV": -8.1}, "Bi 6p": {"electrons_per_atom": 4.6, "centre_eV": -0.75, "lower_mark_eV": -2.4, "upper_mark_eV": -0.3}}, "shares_within_0.3_eV_of_the_valence_band_top_percent": {"Bi 6p": 83, "Ag 4d": 3, "the rest": 14}, "shares_within_0.3_eV_of_the_conduction_band_bottom_percent": {"Bi 6s": 16, "Bi 6p": 12, "Ag 4d": 2, "the rest": 69}, "shares_of_the_highest_filled_state_percent": {"Bi 6p": 89, "Ag 4d": 3, "the rest": 8}, "shares_of_the_lowest_empty_state_percent": {"Bi 6s": 18, "Bi 6p": 3, "Ag 4d": 3, "the rest": 76}}, "ground_state": {"method": "r²SCAN+rVV10", "program": "our DFT code", "energy_above_hull_meV_per_atom": 0, "magnetic_order": "none"}, "notes_on_the_results": {"notes": ["The rest of the states lies in shells that aren't named, such as most elements' outer s, or in no orbital, as between the atoms. At the conduction-band bottom it is so large that the named shells are a poor description. Most metals' empty p shells aren't projected on, so their neighbours' counts and shares take in part of that weight.", "The remaining notes are on the crystal's structure and ground state.", "In r²SCAN+rVV10, a gap as narrow as this crystal's is often half the real one, or less."]}, "run_times": {"this_property": ["Our DFT code, r²SCAN+rVV10 single point with density of states (8 atoms, 5×5×5 k-mesh, 10×10×10 k-mesh for the density of states): 64 s on 16 vCPUs (Intel Xeon)."]}}